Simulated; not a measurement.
{"series": "Thermal ALD on Rh(100) with Al(CH3)3", "what_changes": "the metal's precursor", "about": "These values are gathered from the members' own records, and the series may have further members that aren't given here. A pair of members is compared in the methods that have both. The methods disagree on it if two put it in opposite orders, each by more than any stated margin, and it's otherwise too close to tell if one is within that margin. Signs are counted likewise. A percentage is null where the mean size is within the margin. Agreement between methods doesn't show that they're right.", "quantities": [{"quantity": "the lowest temperature at which the precursor by itself goes on depositing its metal, or a carbide, nitride, oxide or phosphide of it, in K", "methods_and_checks": ["Our own mean-field simulations of thermal ALD on one face of the film, every 25 °C from 50 to 650 °C, with rate constants from plane-wave DFT: rev-vdW-DF2's structures and vibrations, and each functional's single points. Doses are 10 Pa of the precursor for 2 s and 100 Pa of each co-reactant for 10 s. optB88-vdW is close kin to rev-vdW-DF2, and RPBE has no dispersion, which can give a molecule a false barrier to landing. The model has only the film's own surface and buries free carbon only where a quantity says so, so it can miss the decomposition that ends a real window. It assumes that by-products never return, so that an uphill cycle can run, that a dose of Si or B limits itself, and that just one layer of a compound film can react in a cycle, and mixes freely. It also assumes that H and a co-reactant's own species don't crowd the precursor's, though in DFT's layers they do. Many windows rest on that, so a note gives rev-vdW-DF2's value with shared crowding where it differs. Each cycle has its own list of steps, whose choice can change a carbon-bearing precursor's growth hundreds of times, and decide whether there is any. A full layer can jam, since a step's products need their whole size in it, which can give a false lack of growth. Growth can be very sensitive to those sizes: making one residue 7% smaller cut one cycle's a hundredfold, and giving fragments that differ only in H their own sizes, in place of one, moved some onsets by over 200 K, in several functionals alike. Growth counts as the film's where it's near its composition, the precursor doesn't go on depositing with its residues, and no one foreign solid stays favoured, with over one atom a nm² of its foreign elements on the face, through all the doses (in unlimited growth, the precursor's) of the last cycle, or of most of the last ones where they swing. One usually is after some dose, so a real film may be impure. Growth doesn't count as self-limited where a longer dose of the precursor, or of a co-reactant with Al or Zn, was found to raise the deposit steeply, to several layers. All four functionals put every checked deposition from a halide, a carbonyl or RuO4 too far uphill, by about half of its enthalpy's mean size, so a lack of growth, or etching, may be false even where they agree. This model missed our pass mark against published processes (70% of each outcome right, and temperatures within 50 K, better than guessing their median and 75% in order). So did an earlier version, whose cases guided its changes. It ran at its own doses, on flat faces, and is fitted to no case, but wasn't built blind to any. Growth counted, self-limited or not, at any temperature that the paper tried, unless one foreign solid stayed favoured. The figures are rev-vdW-DF2's. Its new cases are too few for a pass. Of 6 processes that grew the metal, it grew it in 3, but all of those are just old cases with one more dose. In 6 that grew an oxide or a nitride, it grew no metal, but nothing else either. For 7 precursors, its temperatures of decomposition were a mean 219 K from the published ones (42% of the absolute temperature; +162 K with its sign), or 120 K (23%; +40 K) if their carbon can become graphite, against 85 K for guessing their median. Many of the published ones are only upper bounds, and one is disputed. On the old cases, which are no test of the changes, it grew the metal in 19 of the 24 that did (RPBE in 4, and rev-vdW-DF2 in 2 if every adsorbate crowds every other), and wrongly in 3 of the 11 that didn't. It was off by 78 K (16%; +58 K) in 18 lowest reported temperatures of growth, against 47 K for guessing, and by 267 K (50%; +255 K) in 8 of decomposition, or 126 K (24%; +37 K) with graphite, against 86 K. Temperatures outside 50 to 650 °C count as those ends, and without graphite 9 of the 15 precursors didn't decompose below 650 °C. Most of the processes that grew the metal burn the ligands of Ru, Rh or Ir, and none confirms the model's growth from a chloride, or of a silicide or an aluminide. The model also missed our pass mark on published processes for Co, Cu, Ni, Pt, W and four nitrides, with no silicide or aluminide among them. They were listed beforehand, but the model was then changed after runs on closely related cycles, and a few weren't calculated. In rev-vdW-DF2 it grew the metal in 13 of 15 that did (7 if every adsorbate crowds every other, and 4 in RPBE), though two of those were only a Cu precursor's own decomposition. The count stayed at 13 until more of nitrogen's steps were added, which made it 14, but that came after these results had been seen, so the gain is no test. It grew the metal in just 2 of 12 more that had been set aside as poorer tests. It grew a conducting nitride in 2 of 10 that did, and only from 450 °C. Of 28 that gave an oxide, another nitride or nothing, it wrongly grew the conductor in 11 (4 with that crowding), and nothing in 14. With O₂ or O₃ as the only co-reactant, all 12 processes of Co, Cu, Ni and W really gave oxides, but it gave the metal in 7. It was off by a mean 122 K (23% of the absolute temperature; +89 K with its sign) in 11 lowest reported temperatures of growth, most of all on the nitrides, against 79 K for guessing their median. In 11 temperatures of decomposition, many only bounds and none on Cu or Ni, it was off by 264 K (51%; +264 K), or 135 K (26%; +84 K) with graphite, against 66 K. Those figures count as 650 °C the 2 that didn't grow below that, and the 7 that didn't decompose (1 with graphite)."], "members": [{"member": "Rh(C2H4)2(acac)", "note": "No temperature can be given in rev-vdW-DF2, r²SCAN+rVV10, optB88-vdW and RPBE. The precursor's carbon has no sink in the model's main runs, so any that stays shuts the face, and limits the growth by assumption. A lack of deposition by the precursor alone, or a window's upper end, is therefore no sign that it's stable. In the other limit, if its carbon can also become graphite with no barrier, which may be too easy, the precursor alone first goes on depositing at 175 °C in rev-vdW-DF2. Only bare C atoms and chains become graphite, so any other fragments can jam the face, and delay that by over 100 K. Near or below the simulated amounts of C*, DFT's layers rebuild the face or react, so their saturation is unsure, and a real face may go on reacting."}, {"member": "Rh(acac)(CO)2", "note": "No temperature can be given in rev-vdW-DF2, r²SCAN+rVV10, optB88-vdW and RPBE. The precursor's carbon has no sink in the model's main runs, so any that stays shuts the face, and limits the growth by assumption. A lack of deposition by the precursor alone, or a window's upper end, is therefore no sign that it's stable. In the other limit, if its carbon can also become graphite with no barrier, which may be too easy, the precursor alone first goes on depositing at 125 °C in rev-vdW-DF2. Only bare C atoms and chains become graphite, so any other fragments can jam the face, and delay that by over 100 K. Near or below the simulated amounts of C*, DFT's layers rebuild the face or react, so their saturation is unsure, and a real face may go on reacting."}, {"member": "Rh(acac)(cod)", "note": "No temperature can be given in rev-vdW-DF2, r²SCAN+rVV10, optB88-vdW and RPBE. The precursor's carbon has no sink in the model's main runs, so any that stays shuts the face, and limits the growth by assumption. A lack of deposition by the precursor alone, or a window's upper end, is therefore no sign that it's stable. In the other limit, if its carbon can also become graphite with no barrier, which may be too easy, the precursor alone first goes on depositing at 275 °C in rev-vdW-DF2. Only bare C atoms and chains become graphite, so any other fragments can jam the face, and delay that by over 100 K."}, {"member": "Rh(acac)3", "note": "No temperature can be given in rev-vdW-DF2, r²SCAN+rVV10, optB88-vdW and RPBE. The precursor's carbon has no sink in the model's main runs, so any that stays shuts the face, and limits the growth by assumption. A lack of deposition by the precursor alone, or a window's upper end, is therefore no sign that it's stable. In the other limit, if its carbon can also become graphite with no barrier, which may be too easy, the precursor alone first goes on depositing at 225 °C in rev-vdW-DF2. Only bare C atoms and chains become graphite, so any other fragments can jam the face, and delay that by over 100 K. Near or below the simulated amounts of C*, DFT's layers rebuild the face or react, so their saturation is unsure, and a real face may go on reacting."}, {"member": "Rh(hfac)(CO)2", "note": "No temperature can be given in rev-vdW-DF2, r²SCAN+rVV10, optB88-vdW and RPBE. The precursor's carbon has no sink in the model's main runs, so any that stays shuts the face, and limits the growth by assumption. A lack of deposition by the precursor alone, or a window's upper end, is therefore no sign that it's stable. In the other limit, if its carbon can also become graphite with no barrier, which may be too easy, the precursor alone still stops up to 650 °C in rev-vdW-DF2. Other residues, or fragments that don't reach bare C, can still shut the face, so that is no sign of stability either. Near or below the simulated amounts of C*, DFT's layers rebuild the face or react, so their saturation is unsure, and a real face may go on reacting."}, {"member": "[RhCl(CO)2]2", "note": "The precursor's carbon has no sink in the model's main runs, so any that stays shuts the face, and limits the growth by assumption. A lack of deposition by the precursor alone, or a window's upper end, is therefore no sign that it's stable. In the other limit, if its carbon can also become graphite with no barrier, which may be too easy, the precursor alone first goes on depositing at 200 °C in rev-vdW-DF2. Only bare C atoms and chains become graphite, so any other fragments can jam the face, and delay that by over 100 K. RhCl3 (which is assumed to be as volatile as RhI3) leaves as fast as its vapour pressure in the model allows at 475 to 575 °C in rev-vdW-DF2; 550 to 650 °C in r²SCAN+rVV10; 525 to 650 °C in optB88-vdW. That rate is an upper bound, and the pressure can be several powers of ten off, so any etching, onset or end of growth there is unsure. Near or below the simulated amounts of C*, DFT's layers rebuild the face or react, so their saturation is unsure, and a real face may go on reacting.", "rev-vdW-DF2": 473.0, "r²SCAN+rVV10": 548.0, "optB88-vdW": 473.0, "RPBE": 448.0}, {"member": "[RhCl(PF3)2]2", "rev-vdW-DF2": 623.0, "r²SCAN+rVV10": 698.0, "optB88-vdW": 648.0, "RPBE": 598.0}], "agreement": {"margin": 25.0, "all methods but RPBE": {"on_each_member's_sign": {"agree": 2, "disagree": 0}, "on_each_pair's_order": {"agree": 1, "disagree": 0}}, "all methods": {"on_each_member's_sign": {"agree": 2, "disagree": 0}, "on_each_pair's_order": {"agree": 1, "disagree": 0}}, "r²SCAN+rVV10 against rev-vdW-DF2": {"on_each_member's_sign": {"agree": 2, "disagree": 0}, "on_each_pair's_order": {"agree": 1, "disagree": 0}, "mean_difference": 75.0, "mean_absolute_difference_as_percent_of_the_mean_size": 13.7, "mean_absolute_difference_in_changes_between_members_as_percent_of_their_mean_size": 0.0}, "optB88-vdW against rev-vdW-DF2": {"on_each_member's_sign": {"agree": 2, "disagree": 0}, "on_each_pair's_order": {"agree": 1, "disagree": 0}, "mean_difference": 12.5, "mean_absolute_difference_as_percent_of_the_mean_size": 2.3, "mean_absolute_difference_in_changes_between_members_as_percent_of_their_mean_size": 16.7}, "RPBE against rev-vdW-DF2": {"on_each_member's_sign": {"agree": 2, "disagree": 0}, "on_each_pair's_order": {"agree": 1, "disagree": 0}, "mean_difference": -25.0, "mean_absolute_difference_as_percent_of_the_mean_size": 4.6, "mean_absolute_difference_in_changes_between_members_as_percent_of_their_mean_size": 0.0}}}, {"quantity": "the lowest temperature at which one dose of the precursor by itself leaves a C atom a nm² in broken ligands, in K", "methods_and_checks": ["Our own mean-field simulations of thermal ALD on one face of the film, every 25 °C from 50 to 650 °C, with rate constants from plane-wave DFT: rev-vdW-DF2's structures and vibrations, and each functional's single points. Doses are 10 Pa of the precursor for 2 s and 100 Pa of each co-reactant for 10 s. optB88-vdW is close kin to rev-vdW-DF2, and RPBE has no dispersion, which can give a molecule a false barrier to landing. The model has only the film's own surface and buries free carbon only where a quantity says so, so it can miss the decomposition that ends a real window. It assumes that by-products never return, so that an uphill cycle can run, that a dose of Si or B limits itself, and that just one layer of a compound film can react in a cycle, and mixes freely. It also assumes that H and a co-reactant's own species don't crowd the precursor's, though in DFT's layers they do. Many windows rest on that, so a note gives rev-vdW-DF2's value with shared crowding where it differs. Each cycle has its own list of steps, whose choice can change a carbon-bearing precursor's growth hundreds of times, and decide whether there is any. A full layer can jam, since a step's products need their whole size in it, which can give a false lack of growth. Growth can be very sensitive to those sizes: making one residue 7% smaller cut one cycle's a hundredfold, and giving fragments that differ only in H their own sizes, in place of one, moved some onsets by over 200 K, in several functionals alike. Growth counts as the film's where it's near its composition, the precursor doesn't go on depositing with its residues, and no one foreign solid stays favoured, with over one atom a nm² of its foreign elements on the face, through all the doses (in unlimited growth, the precursor's) of the last cycle, or of most of the last ones where they swing. One usually is after some dose, so a real film may be impure. Growth doesn't count as self-limited where a longer dose of the precursor, or of a co-reactant with Al or Zn, was found to raise the deposit steeply, to several layers. All four functionals put every checked deposition from a halide, a carbonyl or RuO4 too far uphill, by about half of its enthalpy's mean size, so a lack of growth, or etching, may be false even where they agree. This model missed our pass mark against published processes (70% of each outcome right, and temperatures within 50 K, better than guessing their median and 75% in order). So did an earlier version, whose cases guided its changes. It ran at its own doses, on flat faces, and is fitted to no case, but wasn't built blind to any. Growth counted, self-limited or not, at any temperature that the paper tried, unless one foreign solid stayed favoured. The figures are rev-vdW-DF2's. Its new cases are too few for a pass. Of 6 processes that grew the metal, it grew it in 3, but all of those are just old cases with one more dose. In 6 that grew an oxide or a nitride, it grew no metal, but nothing else either. For 7 precursors, its temperatures of decomposition were a mean 219 K from the published ones (42% of the absolute temperature; +162 K with its sign), or 120 K (23%; +40 K) if their carbon can become graphite, against 85 K for guessing their median. Many of the published ones are only upper bounds, and one is disputed. On the old cases, which are no test of the changes, it grew the metal in 19 of the 24 that did (RPBE in 4, and rev-vdW-DF2 in 2 if every adsorbate crowds every other), and wrongly in 3 of the 11 that didn't. It was off by 78 K (16%; +58 K) in 18 lowest reported temperatures of growth, against 47 K for guessing, and by 267 K (50%; +255 K) in 8 of decomposition, or 126 K (24%; +37 K) with graphite, against 86 K. Temperatures outside 50 to 650 °C count as those ends, and without graphite 9 of the 15 precursors didn't decompose below 650 °C. Most of the processes that grew the metal burn the ligands of Ru, Rh or Ir, and none confirms the model's growth from a chloride, or of a silicide or an aluminide. The model also missed our pass mark on published processes for Co, Cu, Ni, Pt, W and four nitrides, with no silicide or aluminide among them. They were listed beforehand, but the model was then changed after runs on closely related cycles, and a few weren't calculated. In rev-vdW-DF2 it grew the metal in 13 of 15 that did (7 if every adsorbate crowds every other, and 4 in RPBE), though two of those were only a Cu precursor's own decomposition. The count stayed at 13 until more of nitrogen's steps were added, which made it 14, but that came after these results had been seen, so the gain is no test. It grew the metal in just 2 of 12 more that had been set aside as poorer tests. It grew a conducting nitride in 2 of 10 that did, and only from 450 °C. Of 28 that gave an oxide, another nitride or nothing, it wrongly grew the conductor in 11 (4 with that crowding), and nothing in 14. With O₂ or O₃ as the only co-reactant, all 12 processes of Co, Cu, Ni and W really gave oxides, but it gave the metal in 7. It was off by a mean 122 K (23% of the absolute temperature; +89 K with its sign) in 11 lowest reported temperatures of growth, most of all on the nitrides, against 79 K for guessing their median. In 11 temperatures of decomposition, many only bounds and none on Cu or Ni, it was off by 264 K (51%; +264 K), or 135 K (26%; +84 K) with graphite, against 66 K. Those figures count as 650 °C the 2 that didn't grow below that, and the 7 that didn't decompose (1 with graphite)."], "members": [{"member": "Rh(C2H4)2(acac)", "note": "None up to 923 K in RPBE. Perhaps lower in rev-vdW-DF2, r²SCAN+rVV10 and optB88-vdW. The precursor's carbon has no sink in the model's main runs, so any that stays shuts the face, and limits the growth by assumption. A lack of deposition by the precursor alone, or a window's upper end, is therefore no sign that it's stable. In the other limit, if its carbon can also become graphite with no barrier, which may be too easy, the precursor alone first goes on depositing at 175 °C in rev-vdW-DF2. Only bare C atoms and chains become graphite, so any other fragments can jam the face, and delay that by over 100 K. Near or below the simulated amounts of C*, DFT's layers rebuild the face or react, so their saturation is unsure, and a real face may go on reacting.", "rev-vdW-DF2": 323.0, "r²SCAN+rVV10": 323.0, "optB88-vdW": 323.0}, {"member": "Rh(acac)(CO)2", "note": "Perhaps lower in rev-vdW-DF2, r²SCAN+rVV10, optB88-vdW and RPBE. The precursor's carbon has no sink in the model's main runs, so any that stays shuts the face, and limits the growth by assumption. A lack of deposition by the precursor alone, or a window's upper end, is therefore no sign that it's stable. In the other limit, if its carbon can also become graphite with no barrier, which may be too easy, the precursor alone first goes on depositing at 125 °C in rev-vdW-DF2. Only bare C atoms and chains become graphite, so any other fragments can jam the face, and delay that by over 100 K. Near or below the simulated amounts of C*, DFT's layers rebuild the face or react, so their saturation is unsure, and a real face may go on reacting.", "rev-vdW-DF2": 323.0, "r²SCAN+rVV10": 323.0, "optB88-vdW": 323.0, "RPBE": 323.0}, {"member": "Rh(acac)(cod)", "note": "None up to 923 K in RPBE. Perhaps lower in rev-vdW-DF2, r²SCAN+rVV10 and optB88-vdW. The precursor's carbon has no sink in the model's main runs, so any that stays shuts the face, and limits the growth by assumption. A lack of deposition by the precursor alone, or a window's upper end, is therefore no sign that it's stable. In the other limit, if its carbon can also become graphite with no barrier, which may be too easy, the precursor alone first goes on depositing at 275 °C in rev-vdW-DF2. Only bare C atoms and chains become graphite, so any other fragments can jam the face, and delay that by over 100 K.", "rev-vdW-DF2": 323.0, "r²SCAN+rVV10": 323.0, "optB88-vdW": 323.0}, {"member": "Rh(acac)3", "note": "None up to 923 K in RPBE. Perhaps lower in rev-vdW-DF2, r²SCAN+rVV10 and optB88-vdW. The precursor's carbon has no sink in the model's main runs, so any that stays shuts the face, and limits the growth by assumption. A lack of deposition by the precursor alone, or a window's upper end, is therefore no sign that it's stable. In the other limit, if its carbon can also become graphite with no barrier, which may be too easy, the precursor alone first goes on depositing at 225 °C in rev-vdW-DF2. Only bare C atoms and chains become graphite, so any other fragments can jam the face, and delay that by over 100 K. Near or below the simulated amounts of C*, DFT's layers rebuild the face or react, so their saturation is unsure, and a real face may go on reacting.", "rev-vdW-DF2": 323.0, "r²SCAN+rVV10": 323.0, "optB88-vdW": 323.0}, {"member": "Rh(hfac)(CO)2", "note": "Perhaps lower in rev-vdW-DF2, r²SCAN+rVV10, optB88-vdW and RPBE. The precursor's carbon has no sink in the model's main runs, so any that stays shuts the face, and limits the growth by assumption. A lack of deposition by the precursor alone, or a window's upper end, is therefore no sign that it's stable. In the other limit, if its carbon can also become graphite with no barrier, which may be too easy, the precursor alone still stops up to 650 °C in rev-vdW-DF2. Other residues, or fragments that don't reach bare C, can still shut the face, so that is no sign of stability either. Near or below the simulated amounts of C*, DFT's layers rebuild the face or react, so their saturation is unsure, and a real face may go on reacting.", "rev-vdW-DF2": 323.0, "r²SCAN+rVV10": 323.0, "optB88-vdW": 323.0, "RPBE": 323.0}, {"member": "[RhCl(CO)2]2", "note": "None up to 923 K in rev-vdW-DF2, r²SCAN+rVV10, optB88-vdW and RPBE. The precursor's carbon has no sink in the model's main runs, so any that stays shuts the face, and limits the growth by assumption. A lack of deposition by the precursor alone, or a window's upper end, is therefore no sign that it's stable. In the other limit, if its carbon can also become graphite with no barrier, which may be too easy, the precursor alone first goes on depositing at 200 °C in rev-vdW-DF2. Only bare C atoms and chains become graphite, so any other fragments can jam the face, and delay that by over 100 K. RhCl3 (which is assumed to be as volatile as RhI3) leaves as fast as its vapour pressure in the model allows at 475 to 575 °C in rev-vdW-DF2; 550 to 650 °C in r²SCAN+rVV10; 525 to 650 °C in optB88-vdW. That rate is an upper bound, and the pressure can be several powers of ten off, so any etching, onset or end of growth there is unsure. Near or below the simulated amounts of C*, DFT's layers rebuild the face or react, so their saturation is unsure, and a real face may go on reacting."}], "agreement": {"margin": 25.0, "all methods but RPBE": {"on_each_member's_sign": {"agree": 5, "disagree": 0}, "on_each_pair's_order": {"agree": 0, "disagree": 0, "too_close_to_tell": 10}}, "all methods": {"on_each_member's_sign": {"agree": 5, "disagree": 0}, "on_each_pair's_order": {"agree": 0, "disagree": 0, "too_close_to_tell": 10}}, "r²SCAN+rVV10 against rev-vdW-DF2": {"on_each_member's_sign": {"agree": 5, "disagree": 0}, "on_each_pair's_order": {"agree": 0, "disagree": 0, "too_close_to_tell": 10}, "mean_difference": 0.0, "mean_absolute_difference_as_percent_of_the_mean_size": 0.0, "mean_absolute_difference_in_changes_between_members_as_percent_of_their_mean_size": null}, "optB88-vdW against rev-vdW-DF2": {"on_each_member's_sign": {"agree": 5, "disagree": 0}, "on_each_pair's_order": {"agree": 0, "disagree": 0, "too_close_to_tell": 10}, "mean_difference": 0.0, "mean_absolute_difference_as_percent_of_the_mean_size": 0.0, "mean_absolute_difference_in_changes_between_members_as_percent_of_their_mean_size": null}, "RPBE against rev-vdW-DF2": {"on_each_member's_sign": {"agree": 2, "disagree": 0}, "on_each_pair's_order": {"agree": 0, "disagree": 0, "too_close_to_tell": 1}, "mean_difference": 0.0, "mean_absolute_difference_as_percent_of_the_mean_size": 0.0, "mean_absolute_difference_in_changes_between_members_as_percent_of_their_mean_size": null}}}, {"quantity": "the lowest temperature at which the precursor by itself goes on depositing if its carbon can also become graphite with no barrier, in K", "methods_and_checks": ["Our own mean-field simulations of thermal ALD on one face of the film, every 25 °C from 50 to 650 °C, with rate constants from plane-wave DFT: rev-vdW-DF2's structures and vibrations, and each functional's single points. Doses are 10 Pa of the precursor for 2 s and 100 Pa of each co-reactant for 10 s. optB88-vdW is close kin to rev-vdW-DF2, and RPBE has no dispersion, which can give a molecule a false barrier to landing. The model has only the film's own surface and buries free carbon only where a quantity says so, so it can miss the decomposition that ends a real window. It assumes that by-products never return, so that an uphill cycle can run, that a dose of Si or B limits itself, and that just one layer of a compound film can react in a cycle, and mixes freely. It also assumes that H and a co-reactant's own species don't crowd the precursor's, though in DFT's layers they do. Many windows rest on that, so a note gives rev-vdW-DF2's value with shared crowding where it differs. Each cycle has its own list of steps, whose choice can change a carbon-bearing precursor's growth hundreds of times, and decide whether there is any. A full layer can jam, since a step's products need their whole size in it, which can give a false lack of growth. Growth can be very sensitive to those sizes: making one residue 7% smaller cut one cycle's a hundredfold, and giving fragments that differ only in H their own sizes, in place of one, moved some onsets by over 200 K, in several functionals alike. Growth counts as the film's where it's near its composition, the precursor doesn't go on depositing with its residues, and no one foreign solid stays favoured, with over one atom a nm² of its foreign elements on the face, through all the doses (in unlimited growth, the precursor's) of the last cycle, or of most of the last ones where they swing. One usually is after some dose, so a real film may be impure. Growth doesn't count as self-limited where a longer dose of the precursor, or of a co-reactant with Al or Zn, was found to raise the deposit steeply, to several layers. All four functionals put every checked deposition from a halide, a carbonyl or RuO4 too far uphill, by about half of its enthalpy's mean size, so a lack of growth, or etching, may be false even where they agree. This model missed our pass mark against published processes (70% of each outcome right, and temperatures within 50 K, better than guessing their median and 75% in order). So did an earlier version, whose cases guided its changes. It ran at its own doses, on flat faces, and is fitted to no case, but wasn't built blind to any. Growth counted, self-limited or not, at any temperature that the paper tried, unless one foreign solid stayed favoured. The figures are rev-vdW-DF2's. Its new cases are too few for a pass. Of 6 processes that grew the metal, it grew it in 3, but all of those are just old cases with one more dose. In 6 that grew an oxide or a nitride, it grew no metal, but nothing else either. For 7 precursors, its temperatures of decomposition were a mean 219 K from the published ones (42% of the absolute temperature; +162 K with its sign), or 120 K (23%; +40 K) if their carbon can become graphite, against 85 K for guessing their median. Many of the published ones are only upper bounds, and one is disputed. On the old cases, which are no test of the changes, it grew the metal in 19 of the 24 that did (RPBE in 4, and rev-vdW-DF2 in 2 if every adsorbate crowds every other), and wrongly in 3 of the 11 that didn't. It was off by 78 K (16%; +58 K) in 18 lowest reported temperatures of growth, against 47 K for guessing, and by 267 K (50%; +255 K) in 8 of decomposition, or 126 K (24%; +37 K) with graphite, against 86 K. Temperatures outside 50 to 650 °C count as those ends, and without graphite 9 of the 15 precursors didn't decompose below 650 °C. Most of the processes that grew the metal burn the ligands of Ru, Rh or Ir, and none confirms the model's growth from a chloride, or of a silicide or an aluminide. The model also missed our pass mark on published processes for Co, Cu, Ni, Pt, W and four nitrides, with no silicide or aluminide among them. They were listed beforehand, but the model was then changed after runs on closely related cycles, and a few weren't calculated. In rev-vdW-DF2 it grew the metal in 13 of 15 that did (7 if every adsorbate crowds every other, and 4 in RPBE), though two of those were only a Cu precursor's own decomposition. The count stayed at 13 until more of nitrogen's steps were added, which made it 14, but that came after these results had been seen, so the gain is no test. It grew the metal in just 2 of 12 more that had been set aside as poorer tests. It grew a conducting nitride in 2 of 10 that did, and only from 450 °C. Of 28 that gave an oxide, another nitride or nothing, it wrongly grew the conductor in 11 (4 with that crowding), and nothing in 14. With O₂ or O₃ as the only co-reactant, all 12 processes of Co, Cu, Ni and W really gave oxides, but it gave the metal in 7. It was off by a mean 122 K (23% of the absolute temperature; +89 K with its sign) in 11 lowest reported temperatures of growth, most of all on the nitrides, against 79 K for guessing their median. In 11 temperatures of decomposition, many only bounds and none on Cu or Ni, it was off by 264 K (51%; +264 K), or 135 K (26%; +84 K) with graphite, against 66 K. Those figures count as 650 °C the 2 that didn't grow below that, and the 7 that didn't decompose (1 with graphite)."], "members": [{"member": "Rh(C2H4)2(acac)", "note": "No temperature can be given in RPBE. The precursor's carbon has no sink in the model's main runs, so any that stays shuts the face, and limits the growth by assumption. A lack of deposition by the precursor alone, or a window's upper end, is therefore no sign that it's stable. In the other limit, if its carbon can also become graphite with no barrier, which may be too easy, the precursor alone first goes on depositing at 175 °C in rev-vdW-DF2. Only bare C atoms and chains become graphite, so any other fragments can jam the face, and delay that by over 100 K. Near or below the simulated amounts of C*, DFT's layers rebuild the face or react, so their saturation is unsure, and a real face may go on reacting.", "rev-vdW-DF2": 448.0, "r²SCAN+rVV10": 473.0, "optB88-vdW": 423.0}, {"member": "Rh(acac)(CO)2", "note": "The precursor's carbon has no sink in the model's main runs, so any that stays shuts the face, and limits the growth by assumption. A lack of deposition by the precursor alone, or a window's upper end, is therefore no sign that it's stable. In the other limit, if its carbon can also become graphite with no barrier, which may be too easy, the precursor alone first goes on depositing at 125 °C in rev-vdW-DF2. Only bare C atoms and chains become graphite, so any other fragments can jam the face, and delay that by over 100 K. Near or below the simulated amounts of C*, DFT's layers rebuild the face or react, so their saturation is unsure, and a real face may go on reacting.", "rev-vdW-DF2": 398.0, "r²SCAN+rVV10": 448.0, "optB88-vdW": 448.0, "RPBE": 398.0}, {"member": "Rh(acac)(cod)", "note": "No temperature can be given in RPBE. The precursor's carbon has no sink in the model's main runs, so any that stays shuts the face, and limits the growth by assumption. A lack of deposition by the precursor alone, or a window's upper end, is therefore no sign that it's stable. In the other limit, if its carbon can also become graphite with no barrier, which may be too easy, the precursor alone first goes on depositing at 275 °C in rev-vdW-DF2. Only bare C atoms and chains become graphite, so any other fragments can jam the face, and delay that by over 100 K.", "rev-vdW-DF2": 548.0, "r²SCAN+rVV10": 598.0, "optB88-vdW": 548.0}, {"member": "Rh(acac)3", "note": "No temperature can be given in RPBE. The precursor's carbon has no sink in the model's main runs, so any that stays shuts the face, and limits the growth by assumption. A lack of deposition by the precursor alone, or a window's upper end, is therefore no sign that it's stable. In the other limit, if its carbon can also become graphite with no barrier, which may be too easy, the precursor alone first goes on depositing at 225 °C in rev-vdW-DF2. Only bare C atoms and chains become graphite, so any other fragments can jam the face, and delay that by over 100 K. Near or below the simulated amounts of C*, DFT's layers rebuild the face or react, so their saturation is unsure, and a real face may go on reacting.", "rev-vdW-DF2": 498.0, "r²SCAN+rVV10": 523.0, "optB88-vdW": 473.0}, {"member": "Rh(hfac)(CO)2", "note": "No temperature can be given in rev-vdW-DF2, r²SCAN+rVV10, optB88-vdW and RPBE. The precursor's carbon has no sink in the model's main runs, so any that stays shuts the face, and limits the growth by assumption. A lack of deposition by the precursor alone, or a window's upper end, is therefore no sign that it's stable. In the other limit, if its carbon can also become graphite with no barrier, which may be too easy, the precursor alone still stops up to 650 °C in rev-vdW-DF2. Other residues, or fragments that don't reach bare C, can still shut the face, so that is no sign of stability either. Near or below the simulated amounts of C*, DFT's layers rebuild the face or react, so their saturation is unsure, and a real face may go on reacting."}, {"member": "[RhCl(CO)2]2", "note": "The precursor's carbon has no sink in the model's main runs, so any that stays shuts the face, and limits the growth by assumption. A lack of deposition by the precursor alone, or a window's upper end, is therefore no sign that it's stable. In the other limit, if its carbon can also become graphite with no barrier, which may be too easy, the precursor alone first goes on depositing at 200 °C in rev-vdW-DF2. Only bare C atoms and chains become graphite, so any other fragments can jam the face, and delay that by over 100 K. RhCl3 (which is assumed to be as volatile as RhI3) leaves as fast as its vapour pressure in the model allows at 475 to 575 °C in rev-vdW-DF2; 550 to 650 °C in r²SCAN+rVV10; 525 to 650 °C in optB88-vdW. That rate is an upper bound, and the pressure can be several powers of ten off, so any etching, onset or end of growth there is unsure. Near or below the simulated amounts of C*, DFT's layers rebuild the face or react, so their saturation is unsure, and a real face may go on reacting.", "rev-vdW-DF2": 473.0, "r²SCAN+rVV10": 548.0, "optB88-vdW": 473.0, "RPBE": 448.0}], "agreement": {"margin": 25.0, "all methods but RPBE": {"on_each_member's_sign": {"agree": 5, "disagree": 0}, "on_each_pair's_order": {"agree": 5, "disagree": 0, "too_close_to_tell": 5}}, "all methods": {"on_each_member's_sign": {"agree": 5, "disagree": 0}, "on_each_pair's_order": {"agree": 5, "disagree": 0, "too_close_to_tell": 5}}, "r²SCAN+rVV10 against rev-vdW-DF2": {"on_each_member's_sign": {"agree": 5, "disagree": 0}, "on_each_pair's_order": {"agree": 7, "disagree": 0, "too_close_to_tell": 3}, "mean_difference": 45.0, "mean_absolute_difference_as_percent_of_the_mean_size": 9.5, "mean_absolute_difference_in_changes_between_members_as_percent_of_their_mean_size": 35.7}, "optB88-vdW against rev-vdW-DF2": {"on_each_member's_sign": {"agree": 5, "disagree": 0}, "on_each_pair's_order": {"agree": 5, "disagree": 0, "too_close_to_tell": 5}, "mean_difference": 0.0, "mean_absolute_difference_as_percent_of_the_mean_size": 4.2, "mean_absolute_difference_in_changes_between_members_as_percent_of_their_mean_size": 50.0}, "RPBE against rev-vdW-DF2": {"on_each_member's_sign": {"agree": 2, "disagree": 0}, "on_each_pair's_order": {"agree": 1, "disagree": 0}, "mean_difference": -12.5, "mean_absolute_difference_as_percent_of_the_mean_size": 2.9, "mean_absolute_difference_in_changes_between_members_as_percent_of_their_mean_size": 33.3}}}, {"quantity": "the width of the film's window of self-limited growth up to 400 °C, in K (25 for each temperature in it)", "methods_and_checks": ["Our own mean-field simulations of thermal ALD on one face of the film, every 25 °C from 50 to 650 °C, with rate constants from plane-wave DFT: rev-vdW-DF2's structures and vibrations, and each functional's single points. Doses are 10 Pa of the precursor for 2 s and 100 Pa of each co-reactant for 10 s. optB88-vdW is close kin to rev-vdW-DF2, and RPBE has no dispersion, which can give a molecule a false barrier to landing. The model has only the film's own surface and buries free carbon only where a quantity says so, so it can miss the decomposition that ends a real window. It assumes that by-products never return, so that an uphill cycle can run, that a dose of Si or B limits itself, and that just one layer of a compound film can react in a cycle, and mixes freely. It also assumes that H and a co-reactant's own species don't crowd the precursor's, though in DFT's layers they do. Many windows rest on that, so a note gives rev-vdW-DF2's value with shared crowding where it differs. Each cycle has its own list of steps, whose choice can change a carbon-bearing precursor's growth hundreds of times, and decide whether there is any. A full layer can jam, since a step's products need their whole size in it, which can give a false lack of growth. Growth can be very sensitive to those sizes: making one residue 7% smaller cut one cycle's a hundredfold, and giving fragments that differ only in H their own sizes, in place of one, moved some onsets by over 200 K, in several functionals alike. Growth counts as the film's where it's near its composition, the precursor doesn't go on depositing with its residues, and no one foreign solid stays favoured, with over one atom a nm² of its foreign elements on the face, through all the doses (in unlimited growth, the precursor's) of the last cycle, or of most of the last ones where they swing. One usually is after some dose, so a real film may be impure. Growth doesn't count as self-limited where a longer dose of the precursor, or of a co-reactant with Al or Zn, was found to raise the deposit steeply, to several layers. All four functionals put every checked deposition from a halide, a carbonyl or RuO4 too far uphill, by about half of its enthalpy's mean size, so a lack of growth, or etching, may be false even where they agree. This model missed our pass mark against published processes (70% of each outcome right, and temperatures within 50 K, better than guessing their median and 75% in order). So did an earlier version, whose cases guided its changes. It ran at its own doses, on flat faces, and is fitted to no case, but wasn't built blind to any. Growth counted, self-limited or not, at any temperature that the paper tried, unless one foreign solid stayed favoured. The figures are rev-vdW-DF2's. Its new cases are too few for a pass. Of 6 processes that grew the metal, it grew it in 3, but all of those are just old cases with one more dose. In 6 that grew an oxide or a nitride, it grew no metal, but nothing else either. For 7 precursors, its temperatures of decomposition were a mean 219 K from the published ones (42% of the absolute temperature; +162 K with its sign), or 120 K (23%; +40 K) if their carbon can become graphite, against 85 K for guessing their median. Many of the published ones are only upper bounds, and one is disputed. On the old cases, which are no test of the changes, it grew the metal in 19 of the 24 that did (RPBE in 4, and rev-vdW-DF2 in 2 if every adsorbate crowds every other), and wrongly in 3 of the 11 that didn't. It was off by 78 K (16%; +58 K) in 18 lowest reported temperatures of growth, against 47 K for guessing, and by 267 K (50%; +255 K) in 8 of decomposition, or 126 K (24%; +37 K) with graphite, against 86 K. Temperatures outside 50 to 650 °C count as those ends, and without graphite 9 of the 15 precursors didn't decompose below 650 °C. Most of the processes that grew the metal burn the ligands of Ru, Rh or Ir, and none confirms the model's growth from a chloride, or of a silicide or an aluminide. The model also missed our pass mark on published processes for Co, Cu, Ni, Pt, W and four nitrides, with no silicide or aluminide among them. They were listed beforehand, but the model was then changed after runs on closely related cycles, and a few weren't calculated. In rev-vdW-DF2 it grew the metal in 13 of 15 that did (7 if every adsorbate crowds every other, and 4 in RPBE), though two of those were only a Cu precursor's own decomposition. The count stayed at 13 until more of nitrogen's steps were added, which made it 14, but that came after these results had been seen, so the gain is no test. It grew the metal in just 2 of 12 more that had been set aside as poorer tests. It grew a conducting nitride in 2 of 10 that did, and only from 450 °C. Of 28 that gave an oxide, another nitride or nothing, it wrongly grew the conductor in 11 (4 with that crowding), and nothing in 14. With O₂ or O₃ as the only co-reactant, all 12 processes of Co, Cu, Ni and W really gave oxides, but it gave the metal in 7. It was off by a mean 122 K (23% of the absolute temperature; +89 K with its sign) in 11 lowest reported temperatures of growth, most of all on the nitrides, against 79 K for guessing their median. In 11 temperatures of decomposition, many only bounds and none on Cu or Ni, it was off by 264 K (51%; +264 K), or 135 K (26%; +84 K) with graphite, against 66 K. Those figures count as 650 °C the 2 that didn't grow below that, and the 7 that didn't decompose (1 with graphite)."], "members": [{"member": "Rh(C2H4)2(acac)", "note": "The precursor's carbon has no sink in the model's main runs, so any that stays shuts the face, and limits the growth by assumption. A lack of deposition by the precursor alone, or a window's upper end, is therefore no sign that it's stable. In the other limit, if its carbon can also become graphite with no barrier, which may be too easy, the precursor alone first goes on depositing at 175 °C in rev-vdW-DF2. Only bare C atoms and chains become graphite, so any other fragments can jam the face, and delay that by over 100 K. Near or below the simulated amounts of C*, DFT's layers rebuild the face or react, so their saturation is unsure, and a real face may go on reacting.", "rev-vdW-DF2": 0.0, "r²SCAN+rVV10": 0.0, "optB88-vdW": 0.0, "RPBE": 0.0}, {"member": "Rh(acac)(CO)2", "note": "The precursor's carbon has no sink in the model's main runs, so any that stays shuts the face, and limits the growth by assumption. A lack of deposition by the precursor alone, or a window's upper end, is therefore no sign that it's stable. In the other limit, if its carbon can also become graphite with no barrier, which may be too easy, the precursor alone first goes on depositing at 125 °C in rev-vdW-DF2. Only bare C atoms and chains become graphite, so any other fragments can jam the face, and delay that by over 100 K. Near or below the simulated amounts of C*, DFT's layers rebuild the face or react, so their saturation is unsure, and a real face may go on reacting.", "rev-vdW-DF2": 0.0, "r²SCAN+rVV10": 0.0, "optB88-vdW": 0.0, "RPBE": 0.0}, {"member": "Rh(acac)(cod)", "note": "The precursor's carbon has no sink in the model's main runs, so any that stays shuts the face, and limits the growth by assumption. A lack of deposition by the precursor alone, or a window's upper end, is therefore no sign that it's stable. In the other limit, if its carbon can also become graphite with no barrier, which may be too easy, the precursor alone first goes on depositing at 275 °C in rev-vdW-DF2. Only bare C atoms and chains become graphite, so any other fragments can jam the face, and delay that by over 100 K.", "rev-vdW-DF2": 0.0, "r²SCAN+rVV10": 0.0, "optB88-vdW": 0.0, "RPBE": 0.0}, {"member": "Rh(acac)3", "note": "The precursor's carbon has no sink in the model's main runs, so any that stays shuts the face, and limits the growth by assumption. A lack of deposition by the precursor alone, or a window's upper end, is therefore no sign that it's stable. In the other limit, if its carbon can also become graphite with no barrier, which may be too easy, the precursor alone first goes on depositing at 225 °C in rev-vdW-DF2. Only bare C atoms and chains become graphite, so any other fragments can jam the face, and delay that by over 100 K. Near or below the simulated amounts of C*, DFT's layers rebuild the face or react, so their saturation is unsure, and a real face may go on reacting.", "rev-vdW-DF2": 0.0, "r²SCAN+rVV10": 0.0, "optB88-vdW": 0.0, "RPBE": 0.0}, {"member": "Rh(hfac)(CO)2", "note": "The precursor's carbon has no sink in the model's main runs, so any that stays shuts the face, and limits the growth by assumption. A lack of deposition by the precursor alone, or a window's upper end, is therefore no sign that it's stable. In the other limit, if its carbon can also become graphite with no barrier, which may be too easy, the precursor alone still stops up to 650 °C in rev-vdW-DF2. Other residues, or fragments that don't reach bare C, can still shut the face, so that is no sign of stability either. Near or below the simulated amounts of C*, DFT's layers rebuild the face or react, so their saturation is unsure, and a real face may go on reacting.", "rev-vdW-DF2": 0.0, "r²SCAN+rVV10": 0.0, "optB88-vdW": 0.0, "RPBE": 0.0}, {"member": "[RhCl(CO)2]2", "note": "The precursor's carbon has no sink in the model's main runs, so any that stays shuts the face, and limits the growth by assumption. A lack of deposition by the precursor alone, or a window's upper end, is therefore no sign that it's stable. In the other limit, if its carbon can also become graphite with no barrier, which may be too easy, the precursor alone first goes on depositing at 200 °C in rev-vdW-DF2. Only bare C atoms and chains become graphite, so any other fragments can jam the face, and delay that by over 100 K. RhCl3 (which is assumed to be as volatile as RhI3) leaves as fast as its vapour pressure in the model allows at 475 to 575 °C in rev-vdW-DF2; 550 to 650 °C in r²SCAN+rVV10; 525 to 650 °C in optB88-vdW. That rate is an upper bound, and the pressure can be several powers of ten off, so any etching, onset or end of growth there is unsure. At 400 °C in optB88-vdW, where no growth is given, Rh starts to deposit within 200 more cycles, though perhaps not as the pure film. A functional was run so long at one temperature at most, so growth may start late at others too. Near or below the simulated amounts of C*, DFT's layers rebuild the face or react, so their saturation is unsure, and a real face may go on reacting.", "rev-vdW-DF2": 0.0, "r²SCAN+rVV10": 0.0, "optB88-vdW": 0.0, "RPBE": 0.0}, {"member": "[RhCl(PF3)2]2", "note": "Near or below the simulated amounts of C*, DFT's layers rebuild the face or react, so their saturation is unsure, and a real face may go on reacting.", "rev-vdW-DF2": 0.0, "r²SCAN+rVV10": 0.0, "optB88-vdW": 0.0, "RPBE": 0.0}], "agreement": {"margin": 25.0, "all methods but RPBE": {"on_each_member's_sign": {"agree": 0, "disagree": 0, "too_close_to_tell": 7}, "on_each_pair's_order": {"agree": 0, "disagree": 0, "too_close_to_tell": 21}}, "all methods": {"on_each_member's_sign": {"agree": 0, "disagree": 0, "too_close_to_tell": 7}, "on_each_pair's_order": {"agree": 0, "disagree": 0, "too_close_to_tell": 21}}, "r²SCAN+rVV10 against rev-vdW-DF2": {"on_each_member's_sign": {"agree": 0, "disagree": 0, "too_close_to_tell": 7}, "on_each_pair's_order": {"agree": 0, "disagree": 0, "too_close_to_tell": 21}, "mean_difference": 0.0, "mean_absolute_difference_as_percent_of_the_mean_size": null, "mean_absolute_difference_in_changes_between_members_as_percent_of_their_mean_size": null}, "optB88-vdW against rev-vdW-DF2": {"on_each_member's_sign": {"agree": 0, "disagree": 0, "too_close_to_tell": 7}, "on_each_pair's_order": {"agree": 0, "disagree": 0, "too_close_to_tell": 21}, "mean_difference": 0.0, "mean_absolute_difference_as_percent_of_the_mean_size": null, "mean_absolute_difference_in_changes_between_members_as_percent_of_their_mean_size": null}, "RPBE against rev-vdW-DF2": {"on_each_member's_sign": {"agree": 0, "disagree": 0, "too_close_to_tell": 7}, "on_each_pair's_order": {"agree": 0, "disagree": 0, "too_close_to_tell": 21}, "mean_difference": 0.0, "mean_absolute_difference_as_percent_of_the_mean_size": null, "mean_absolute_difference_in_changes_between_members_as_percent_of_their_mean_size": null}}}]}